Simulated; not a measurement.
{"series": "Adsorption of aromatic rings on bare monoclinic HfO₂(-111)", "what_changes": "the ring", "about": "These values are gathered from the members' own records, and the series may have further members that aren't given here. A pair of members is compared in the methods that have both. The methods disagree on it if two put it in opposite orders, each by more than any stated margin, and it's otherwise too close to tell if one is within that margin. Signs are counted likewise. A percentage is null where the mean size is within the margin. Agreement between methods doesn't show that they're right.", "quantities": [{"quantity": "adsorption energy, in eV", "methods_and_checks": ["Plane-wave PAW DFT, with one adsorbate in a periodic slab's cell. A learned potential proposed the poses, r²SCAN+rVV10 relaxed the best, and the other functionals took its lowest structure, which they relaxed again on metals and left as it was elsewhere, so another form may be lower in them. Each value is for the lowest structure found in which the adsorbate stays whole, counted from the clean slab and the free adsorbate, and is negative for binding. A member that reacted in every start, or in effect in its lowest structure, is missing. Reactions weren't searched for and no barrier was calculated, so a member with no remark on a lower product may be only metastable too. Members can also differ in their cell, as each one's coverage shows, and unlike surfaces in their slab's thickness and in how fully they're ended."], "members": [{"member": "C6H6", "note": "0.8 per nm²; C partly bonded to the surface's Hf at 3.01 Å", "r²SCAN+rVV10": -0.93, "rev-vdW-DF2": -0.73, "RPBE-D3": -0.77, "HSE06-D3": -1.04, "ωB97M-V": -1.02}, {"member": "pyridine", "note": "0.8 per nm²; N bonded to the surface's Hf at 2.37 Å", "r²SCAN+rVV10": -1.52, "rev-vdW-DF2": -1.34, "RPBE-D3": -1.29, "HSE06-D3": -1.56, "ωB97M-V": -1.55}, {"member": "pyrrole", "note": "0.8 per nm²; C partly bonded to the surface's Hf at 2.94 Å, hydrogen-bonded", "r²SCAN+rVV10": -1.34, "rev-vdW-DF2": -1.11, "RPBE-D3": -1.06, "HSE06-D3": -1.34, "ωB97M-V": -1.39}, {"member": "thiophene", "note": "0.8 per nm²; S bonded to the surface's Hf at 3.07 Å; its class is unchecked against measurements", "r²SCAN+rVV10": -1.07, "rev-vdW-DF2": -0.87, "RPBE-D3": -0.83, "HSE06-D3": -1.18, "ωB97M-V": -1.17}, {"member": "benzotriazole", "note": "0.8 per nm²; N bonded to the surface's Hf at 2.45 Å; the search also met a lower product of a reaction, at -2.60 eV in r²SCAN+rVV10", "r²SCAN+rVV10": -1.82, "rev-vdW-DF2": -1.56, "RPBE-D3": -1.34, "HSE06-D3": -1.78, "ωB97M-V": -1.87}], "agreement": {"margin": 0.05, "all methods": {"on_each_member's_sign": {"agree": 5, "disagree": 0}, "on_each_pair's_order": {"agree": 9, "disagree": 0, "too_close_to_tell": 1}}, "rev-vdW-DF2 against r²SCAN+rVV10": {"on_each_member's_sign": {"agree": 5, "disagree": 0}, "on_each_pair's_order": {"agree": 10, "disagree": 0}, "mean_difference": 0.214, "mean_absolute_difference_as_percent_of_the_mean_size": 16.0, "mean_absolute_difference_in_changes_between_members_as_percent_of_their_mean_size": 8.5}, "RPBE-D3 against r²SCAN+rVV10": {"on_each_member's_sign": {"agree": 5, "disagree": 0}, "on_each_pair's_order": {"agree": 9, "disagree": 0, "too_close_to_tell": 1}, "mean_difference": 0.278, "mean_absolute_difference_as_percent_of_the_mean_size": 20.8, "mean_absolute_difference_in_changes_between_members_as_percent_of_their_mean_size": 30.9}, "HSE06-D3 against r²SCAN+rVV10": {"on_each_member's_sign": {"agree": 5, "disagree": 0}, "on_each_pair's_order": {"agree": 10, "disagree": 0}, "mean_difference": -0.044, "mean_absolute_difference_as_percent_of_the_mean_size": 4.5, "mean_absolute_difference_in_changes_between_members_as_percent_of_their_mean_size": 18.4}, "ωB97M-V against r²SCAN+rVV10": {"on_each_member's_sign": {"agree": 5, "disagree": 0}, "on_each_pair's_order": {"agree": 10, "disagree": 0}, "mean_difference": -0.064, "mean_absolute_difference_as_percent_of_the_mean_size": 4.8, "mean_absolute_difference_in_changes_between_members_as_percent_of_their_mean_size": 8.1}}}]}